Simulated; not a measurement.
{"formula": "TiNi2In5", "space_group": "I4/mmm", "property": "magnetic ground state among collinear orders", "method": {"name": "r²SCAN", "program": "dft", "known_error": "On metals with no moment on V to Ni or in an f shell in our tests, it told rightly whether a magnet has a net moment or is an antiferromagnet in 4 of 7, gave moments to 7 of 18 that have no magnetic order, and made weak magnets' moments several times too large. Its competing phases and elements may have used any of our builds. Put on one zero, their energies agreed within 0.13 meV per atom in nine of ten, but about one magnetic run in fifty ended in another state."}, "notes": ["The moments are spins alone, and a site's is that within a sphere whose radius is about 0.4 of its atom's shortest bond."], "caution": "Some of these results are doubtful; see the notes after them.", "structure": {"cell": {"a": 4.281, "c": 15.763}, "sites": [["Ti", "2a", 0, 0, 0], ["Ni", "4e", 0, 0, 0.2432], ["In", "2b", 0, 0, 0.5], ["In", "8g", 0, 0.5, 0.1459]], "relaxed_in": "r²SCAN", "starting_structure": "a guess, made by putting other elements into a structure that a learned potential had relaxed, and scaling its cell"}, "values": {"magnetic_order": "antiferromagnetic", "kind_of_order_is_decided_in_this_method": false, "net_moment_μB_per_formula_unit": 0.0, "site_moments_μB": {"Ti": [0.39, -0.39]}, "list_of_orders": [{"order": "the ground state's order (spins opposed in all of the Ti–Ti pairs at 8.44 Å)", "energy_meV_per_magnetic_atom": -1.0}, {"order": "parallel spins (0.2 μB on Ti)", "energy_meV_per_magnetic_atom": 0}, {"order": "no moments", "energy_meV_per_magnetic_atom": 1.9}]}, "ground_state": {"method": "r²SCAN", "program": "dft", "energy_above_hull_meV_per_atom": 121}, "notes_on_the_results": {"notes": ["By their coarse meshes of k-points, the list's energies can be several meV off.", "The magnetic order is undecided, since the lowest states are too close to rank with confidence. The values are for one of them. Spins are parallel out to 6.05 Å, and opposed in all of the Ti–Ti pairs at 8.44 Å and in none at 8.56 Å. The spins form alternating (001) layers, 7.9 Å apart. DFT often gives a metal weak moments that the real one lacks, so this one's may not be real.", "This is the lowest state found from five collinear starts. The list's distances and energies, per Ti, are from rougher runs with fewer k-points, on the structure relaxed from parallel spins. With the full k-points, and relaxed only where that promised a gain, this state lies 1.1 meV per Ti below parallel spins. Relaxing this order promised next to no gain, so its structure is the one to which the parallel start relaxed."]}}